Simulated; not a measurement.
{"reaction": "Al(C2H5)3 + OH → Al(C2H4)(C2H5)2 + H2O", "what": "Abstraction in the gas: OH takes H from C.", "about": "One reaction of two uncharged molecules in the gas. The first is a precursor for atomic layer or chemical vapour deposition, a fragment of one or the product of its earlier exchanges, and the other a co-reactant, etchant, by-product or radical that it may meet. Such reactions run where doses overlap, and are only analogues of those on a surface. The reaction was listed by rule, so the same pair may react faster in another way, and its molecules may never have been made. Each is taken as a monomer, though some, such as BH3 and many of Al's, dimerise. Formulas show which atoms are joined, and no multiple bonds.", "method": {"program": "PySCF 2.15.1, in Gaussian basis sets with density fitting. Elements beyond Kr have scalar-relativistic core potentials, and lighter ones no relativity.", "search": "The learned potential OrbMol-v2 searched each molecule's shapes, conformers and spins. It sought the path from random guesses with the bonds half made, and by drawing the free molecules together, and followed each saddle down on both sides. Isomers of one complex are taken to interconvert freely.", "structures": "The lowest few forms of each molecule and the lowest path's saddles were relaxed in ωB97X-D3(BJ), in def2-TZVP with def2-SVP on C and H. So were that path's intermediates, and the reactants' complex and the deepest one where the potential binds them by over 34 kJ/mol, in one whole spin. That functional also gave the harmonic vibrations (by finite differences), the dipoles, the Mayer bond orders and the Hirshfeld charges, whose free atoms are spherical, spin-restricted Hartree–Fock ones.", "energies": "Single points on those structures in def2-TZVPD, with no counterpoise correction. ωB97M-V is the main method, and each molecule has the spin that is lowest in it. Open shells are unrestricted, and so is a singlet saddle, pair's complex or molecule with a partly filled d shell, where ωB97X-D3(BJ) finds that lower. Those states were tested for stability only in that functional, from which the others start. The d⁰ molecules of Cr, Ru and Os were tested too, unless a doubt says otherwise, but are taken as open shells only where all four functionals prefer that by 8 kJ/mol or more, since exact exchange favours it. Other singlet molecules are restricted and untested. r²SCAN has no exact exchange, and usually puts barriers too low. Spin–orbit coupling is left out, but for the levels of free O, OH and halogen atoms, which are from separate first-order PBE0 runs in our DFT code.", "CCSD(T)": "On restricted Hartree–Fock orbitals with a frozen core, in def2-TZVPP, plus MP2's change on going to def2-QZVPP. It isn't extrapolated to a complete basis. Transition metals' outer s and p shells, and the d shells of Ga to Br and In to I, are correlated in these valence bases with no counterpoise correction, which overbinds their saddles and complexes (by up to 26 kJ/mol, or 39%, in a few tests in MP2).", "thermal_terms": "Ideal gases at 1 bar, of rigid rotors with unscaled harmonic vibrations, each in one conformer. The entropy of modes under about 100 cm⁻¹ is damped by Grimme's formula. All the methods share these terms.", "rates": "Transition-state theory from the free reactants over each saddle, with Eckart's tunnelling. That is in series with their meeting, as hard spheres 5 Å across, and with the products' parting, by detailed balance with such a meeting (or for a single product, with its falling apart at kT/h). They're forward rates, in the limit of high pressure, with any complex in a steady state. An error of 10 kJ/mol changes one eightfold at 300 °C. The shared entropies' error can be tenfold too, and isn't in the spread."}, "known_errors": ["Against measurements on small molecules, ωB97M-V missed three of our five marks. Its reaction enthalpies are off by 7 kJ/mol on average (8%) in 27 cases with no transition metal, which passed, and by 20 (24%) in 14 with one, which missed. Its 16 rates of abstraction are off threefold on average, which passed. Its 12 other rates are off twentyfold, and their changes between like cases by 106%, which missed. The worst are its only two of transition metals: Ti(NMe2)4 with NH3 is ten million times too slow, for no known reason, and Fe(CO)4 with H2, which changes spin, 20,000 times too fast. Its 20 activation energies are off by 7 kJ/mol (42%), which missed. In that order CCSD(T), which lacks that Ti case, is off by 6%, 16%, elevenfold, eightfold and 21%. Four more cases have no calculated rate. Nearly all the rates are of silanes and germanes, and none is of Mo, W, Ru, Rh or Ir, nor of an exchange between centres, a silylation, an addition to an oxo or a transfer of O.", "In 47 random cases with a rate, most of them small, a separate search from other random starts gave one over ten times higher in 1 (2%), by 300,000 times, and over ten times lower in 2.", "DFT refines only the potential's lowest saddle for a stage, unless that fails. "], "molecules": {"Al(C2H5)3": {"spin": "singlet", "reacting_bonds": ["C–H 1.10 Å, order 0.96"], "charges_e": ["Al +0.57", "C -0.12"], "dipole_D": 0.0, "symmetry_number": 3}, "OH": {"spin": "doublet", "dipole_D": 1.75, "symmetry_number": 1}, "Al(C2H4)(C2H5)2": {"spin": "doublet", "charges_e": ["Al +0.48"], "dipole_D": 0.46, "symmetry_number": 2}, "H2O": {"spin": "singlet", "reacting_bonds": ["O–H 0.96 Å, order 1.00"], "dipole_D": 2.05, "symmetry_number": 2}}, "reaction_enthalpy_at_298_K_kJ_mol": {"ωB97M-V": -129.9, "PW6B95-D3(BJ)": -138.3, "PBE0-D3(BJ)": -134.1, "r²SCAN-D4": -138.5, "CCSD(T)": -132.4, "range": "8.6 kJ/mol, 6% of their mean size", "signs": "agree"}, "of_which_zero_point_kJ_mol": 1.6, "reaction_entropy_at_298_K_J_mol_K": 0.2, "ωB97M-V_reaction_free_energy_at_1_bar_kJ_mol": {"100 °C": -130.6, "200 °C": -131.5, "300 °C": -132.7, "400 °C": -133.9}, "paths": [{"whole_spin": "doublet", "tries": 224, "path": "The lowest found. A lower one may exist.", "stages": [{"saddle_between": "the reactants' complex and the products' complex, by descents on the potential, whose saddle is like this one", "imaginary_mode_cm-1": "1232i", "enthalpy_over_the_free_reactants_at_298_K_kJ_mol": {"ωB97M-V": -166.5, "PW6B95-D3(BJ)": -176.0, "PBE0-D3(BJ)": -178.6, "r²SCAN-D4": -194.4, "range": "27.9 kJ/mol, 16% of their mean size", "signs": "agree"}, "of_which_zero_point_kJ_mol": -0.6, "entropy_at_298_K_J_mol_K": -155.3, "parting": ["C–H 1.40 Å, order 0.52"], "forming": ["O–H 1.25 Å, order 0.42"], "other_bonds_between_the_two": ["Al–O 1.87 Å, order 0.72"], "charge_on_the_first_reactants_atoms_e": 0.09, "spin_on_them": 0.9, "structure_Å": "Al 0.00 0.00 0.00; C -2.01 0.09 -0.84; H -2.04 1.17 -1.06; H -2.62 -0.21 0.02; C -1.89 -0.83 -1.94; H -1.79 -0.41 -2.95; H -0.61 -1.34 -1.71; H -2.45 -1.77 -1.89; C -0.11 -0.52 1.89; H -0.60 0.29 2.46; H 0.92 -0.58 2.29; C -0.84 -1.85 2.12; H -1.88 -1.82 1.76; H -0.88 -2.14 3.19; H -0.35 -2.68 1.58; C 1.00 1.56 -0.67; H 2.06 1.46 -0.37; H 0.65 2.46 -0.15; C 0.91 1.76 -2.19; H 1.30 0.89 -2.74; H -0.13 1.90 -2.52; H 1.48 2.64 -2.54; O 0.44 -1.48 -1.06; H 1.22 -1.43 -1.62"}], "lowest_complexes_found": [{"what": "the reactants' complex", "enthalpy_over_the_free_reactants_at_298_K_kJ_mol": {"ωB97M-V": -256.7, "PW6B95-D3(BJ)": -263.2, "PBE0-D3(BJ)": -256.7, "r²SCAN-D4": -276.2, "range": "19.5 kJ/mol, 7% of their mean size", "signs": "agree"}, "entropy_at_298_K_J_mol_K": -124.2, "parting": ["C–H 1.10 Å, order 0.97"], "forming": ["O–H 3.05 Å, order 0.00"], "other_bonds_between_the_two": ["Al–O 1.73 Å, order 1.16"], "charge_on_the_first_reactants_atoms_e": 0.27, "spin_on_them": 0.97}]}], "rates": {"°C": [100, 200, 300, 400], "log10_rate_constant_cm3_per_molecule_and_s": {"ωB97M-V": [-9.2, -9.2, -9.1, -9.1], "PW6B95-D3(BJ)": [-9.2, -9.2, -9.1, -9.1], "PBE0-D3(BJ)": [-9.2, -9.2, -9.1, -9.1], "r²SCAN-D4": [-9.2, -9.2, -9.1, -9.1], "range": [0.0, 0.0, 0.0, 0.0]}, "ωB97M-V_log10_chance_per_collision": [0.0, 0.0, 0.0, 0.0], "ωB97M-V_limited_at_300_°C_by": "the reactants' meeting, so this is only a ceiling, and the need to line up can make the real rate far lower", "ωB97M-V_tunnelling_factor_at_the_highest_saddle": [1.0, 1.0, 1.0, 1.0]}, "doubts": ["Some of these results are doubtful; see the notes after them."], "notes_on_the_results": {"doubts": ["Its highest saddle lies below the free reactants in electronic energy, where transition-state theory overstates the rate. No barrier was sought on the way into the complex before it.", "At 100 °C and 1 bar a complex's free energy in ωB97M-V is 80 kJ/mol under both the free reactants' and the products'. So once collisions have cooled it the pair can be held there, and the products may come far more slowly than this rate, which counts only free reactants."]}, "run_times": ["search over shapes, conformers and spins, with the learned potential OrbMol-v2, 4 runs (2 to 22 atoms): 9 to 98 s each on 4 vCPUs (AMD EPYC, Intel Xeon).", "ωB97X-D3(BJ) relaxations and vibrations, and single points in four functionals, in PySCF, 2 runs (21 to 22 atoms): 856 to 1,233 s each on 8 vCPUs (AMD EPYC, Intel Xeon).", "ωB97X-D3(BJ) relaxations and vibrations, and single points in four functionals, in PySCF, 2 runs (2 to 3 atoms): 7 to 18 s each on 4 vCPUs (AMD EPYC).", "search for a reaction's path, with the learned potential OrbMol-v2, 2 runs (24 atoms): 550 to 693 s each on 16 vCPUs (AMD EPYC, Intel Xeon).", "ωB97X-D3(BJ) saddle search and vibrations, and single points in four functionals, in PySCF (24 atoms): 2,468 s on 8 vCPUs (Intel Xeon).", "ωB97X-D3(BJ) relaxation of a complex, its vibrations, and single points in four functionals, in PySCF (24 atoms): 2,494 s on 8 vCPUs (Intel Xeon).", "CCSD(T) in a triple-zeta basis, and MP2 in that and a quadruple-zeta one, in PySCF, 2 runs (21 to 22 atoms): 1,993 to 12,294 s each on 32 vCPUs (AMD EPYC).", "CCSD(T) in a triple-zeta basis, and MP2 in that and a quadruple-zeta one, in PySCF, 2 runs (2 to 3 atoms): 5 s each on 4 vCPUs (AMD EPYC)."]}